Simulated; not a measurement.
{"formula": "Y2In3Si", "space_group": "Pmm2", "property": "orbital make-up of the electronic states", "method": {"name": "r²SCAN, with Löwdin's projections of the states", "program": "our DFT code", "known_error": "In our tests on 61 crystals, our DFT code and VASP agreed within 0.05 eV on a centre and 1 point on a share nine times in ten, but another choice of orbitals often changes a share by 10 to 60% of itself, and typically moves a centre by 0.1 eV, or by 0.3 for an early metal's d and 0.7 for a metal's p."}, "notes": ["Our DFT code projects the states on free atoms' orbitals, made orthogonal by Löwdin's method, and our own script averages over energy, so counts and shares are approximate.", "A shell's centre is the mean energy of the middle 80% of its filled states, over all its element's atoms, and its marks are the means around their 10% and 90% points. Its count includes its share of the bonds, so a formally empty shell has one too.", "Energies are from the Fermi level, and states are counted down to −17 eV. A shell may have gaps between its marks, so its centre is a mean and needn't be a level. Weight in a distant band can pull a mark far out, and the centre too.", "Densities of states are of both spins, and are converged to about 5%, except beside narrow peaks and in dips. Those at the Fermi level are averaged over about 0.1 eV, so beside a steep edge they take in its tail.", "The rest of the states lies in shells that aren't named, such as most elements' outer s, or in no orbital, as between the atoms. Most metals' empty p shells aren't projected on, so their neighbours' counts and shares take in part of that weight.", "The d shell of Y is wide enough to take in part of the neighbours' states, so its weight in the filled states and at the Fermi level can be too high.", "These states are calculated without spin–orbit coupling, which would split In 5p."], "structure": {"cell": {"a": 3.901, "b": 4.639, "c": 8.018}, "sites": [["Y", "1a", 0, 0, 0], ["Y", "1b", 0, 0.5, 0.4577], ["In", "1c", 0.5, 0, 0.3079], ["In", "1c", 0.5, 0, 0.6503], ["In", "1d", 0.5, 0.5, 0.8315], ["Si", "1d", 0.5, 0.5, 0.1551]], "relaxed_in": "r²SCAN", "starting_structure": "a guess, made by putting other elements into a known structure and scaling its cell"}, "values": {"filled_shells": {"Y 4d": {"electrons_per_atom": 2.2, "centre_eV": -2.12, "lower_mark_eV": -6.8, "upper_mark_eV": -0.3}, "In 5s": {"electrons_per_atom": 1.0, "centre_eV": -6.78, "lower_mark_eV": -9.3, "upper_mark_eV": -3.1}, "In 5p": {"electrons_per_atom": 2.2, "centre_eV": -3.24, "lower_mark_eV": -7.6, "upper_mark_eV": -0.9}, "Si 3p": {"electrons_per_atom": 3.0, "centre_eV": -3.21, "lower_mark_eV": -6.7, "upper_mark_eV": -0.9}}, "states_at_the_fermi_level_per_eV_per_atom": 0.39, "mean_states_per_eV_per_atom_in_ranges_from_the_fermi_level": {"−1.5 to 0 eV": 0.49, "−0.3 to 0 eV": 0.44, "0 to 0.3 eV": 0.37, "0 to 1.5 eV": 0.46}, "shares_at_the_fermi_level_percent": {"Y 4d": 53, "In 5p": 26, "In 5s": 7, "Si 3p": 6, "the rest": 8}, "states_at_the_fermi_level_per_eV_per_atom_of_its_element": {"Y 4d": 0.63, "In 5s": 0.052, "In 5p": 0.2, "Si 3p": 0.14}}, "ground_state": {"method": "r²SCAN", "program": "our DFT code", "energy_above_hull_meV_per_atom": 197, "magnetic_order": "none"}, "notes_on_the_results": {"notes": ["Within 1.5 eV of the Fermi level the density of states, per eV and atom and averaged over about 0.1 eV, is highest (0.62) at +1.35 eV. Within 1.5 eV of the Fermi level it is lowest (0.31) at +0.35 eV."]}, "run_times": {"this_property": ["Our DFT code, r²SCAN single point with density of states (6 atoms, 360 k-points, 1,904-point k-mesh for the density of states): 25 s on 16 vCPUs (AMD EPYC)."]}}